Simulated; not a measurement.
{"formula": "SrTmSi4N7", "space_group": "P6_3mc", "property": "effective masses", "method": {"name": "r²SCAN without spin–orbit coupling or phonons, as the bare bands' conductivity masses, averaged over each edge's carriers at 300 K", "program": "Our DFT code and BoltzTraP2 26.3.1", "known_error": "We have no test with 4f electrons in the core, and in our tests against HSE06 with spin–orbit coupling, r²SCAN's mean masses were 8% off for the electrons of 12 semiconductors and 13% off for the holes of nine, which were mostly too light."}, "notes": ["A carrier's mass is the harmonic mean over directions.", "The distance to the next band is the least at one k-point, among the states within 0.1 eV of the edge.", "Real 4f levels, which are left out, can lie within the gap, and then take the place of a band edge.", "The remaining notes are on the crystal's structure and ground state.", "Tm is calculated as trivalent, with its 4f electrons held in the core, so their moment and levels are left out. Its PAW file is pslibrary's, regenerated with an added f projector that was set by agreement with VASP.", "Tm's empty 4f level may really lie below the conduction band, and narrow the gap.", "The gap in r²SCAN is usually too narrow, unless a real 4f level lies inside it."], "structure": {"cell": {"a": 5.984, "c": 9.752}, "sites": [["Sr", "2b", "1/3", "2/3", 0], ["Tm", "2b", "1/3", "2/3", 0.3707], ["Si", "2a", 0, 0, 0.4467], ["Si", "6c", 0.1738, 0.8262, 0.6804], ["N", "2a", 0, 0, 0.2556], ["N", "6c", 0.154, 0.846, 0.5064], ["N", "6c", 0.4893, 0.5107, 0.7337]], "relaxed_in": "r²SCAN", "starting_structure": "a guess, made by putting other elements into another crystal's structure, and relaxing or resizing it with learned potentials"}, "values": {"electron_mass_mₑ": 0.5, "electron_masses_by_direction_mₑ": {"in the ab plane": 0.45, "along c": 0.64}, "electron_density_of_states_mass_mₑ": 0.51, "effective_density_of_conduction_states_at_300_K_per_cm3": 9.1e+18, "conduction_bottom_at": "Γ", "distance_to_the_next_conduction_band_eV": 0.07, "hole_mass_mₑ": 1.9, "hole_masses_by_direction_mₑ": {"in the ab plane": 6.1, "along c": 0.8}, "hole_density_of_states_mass_mₑ": 5.2, "effective_density_of_valence_states_at_300_K_per_cm3": 3e+20, "valence_top_at": "M", "distance_to_the_next_valence_band_eV": 0.33}, "ground_state": {"method": "r²SCAN", "program": "our DFT code", "energy_above_hull_meV_per_atom": 0, "magnetic_order_without_4f_moments": "none"}, "run_times": {"this_property": ["Our DFT code, r²SCAN single point with band energies, 5 runs (26 atoms, 48 k-points): from 11 s (bands at 24 k-points) to 2.8 min (bands at 320 k-points) on 16 vCPUs (Intel Xeon), summing to 5.3 min.", "BoltzTraP2, band interpolation and Boltzmann transport (26 atoms, 6 bands, 338 irreducible k-points): 3 s on 4 vCPUs (AMD EPYC).", "Together these used 85 vCPU-minutes."]}}